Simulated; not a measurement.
{"formula": "Lu(CO3)(OH)", "space_group": "P2_12_12_1", "property": "orbital make-up of the electronic states", "method": {"name": "r²SCAN, with Löwdin's projections of the states", "program": "our DFT code", "known_error": "In our tests on 61 crystals, our DFT code and VASP agreed within 0.05 eV on a centre and 1 point on a share nine times in ten, but another choice of orbitals often changes a share by 10 to 60% of itself, and typically moves a centre by 0.1 eV, or by 0.3 for an early metal's d and 0.7 for a metal's p."}, "notes": ["Our DFT code projects the states on free atoms' orbitals, made orthogonal by Löwdin's method, and our own script averages over energy, so counts and shares are approximate.", "A shell's centre is the mean energy of the middle 80% of its filled states, over all its element's atoms, and its marks are the means around their 10% and 90% points. Its count includes its share of the bonds, so a formally empty shell has one too.", "What a shell has below the lowest energy that is counted, as in the 2s bands of N, O and F, is left out, so its count can be short.", "Energies are from the valence-band top, and states are counted down to −12 eV. A shell may have gaps between its marks, so its centre is a mean and needn't be a level. Weight in a distant band can pull a mark far out, and the centre too.", "The shares of the highest filled and the lowest empty state are means over any states that are degenerate with them. Those within 0.3 eV can differ, since a flatter band nearby can outweigh that state.", "The rest of the states lies in shells that aren't named, such as most elements' outer s, or in no orbital, as between the atoms. Most metals' empty p shells aren't projected on, so their neighbours' counts and shares take in part of that weight.", "The d shell of Lu is wide enough to take in part of the neighbours' states, so its weight in the filled states can be too high.", "r²SCAN puts Lu's filled 4f levels too high, so their centre is too shallow, and their share of the highest filled states can be too high.", "These states are calculated without spin–orbit coupling, which would split Lu 4f.", "The remaining notes are on the crystal's structure and ground state.", "The gap in r²SCAN is typically 20 to 30% too narrow, by our tests."], "structure": {"cell": {"a": 4.71, "b": 6.871, "c": 8.584}, "sites": [["Lu", "4a", 0.0263, 0.1275, 0.3332], ["H", "4a", 0.1233, 0.2627, 0.0384], ["C", "4a", 0.0118, 0.045, 0.6627], ["O", "4a", 0.0017, 0.8071, 0.3794], ["O", "4a", 0.0395, 0.4398, 0.7184], ["O", "4a", 0.1857, 0.6199, 0.921], ["O", "4a", 0.229, 0.9298, 0.1213]], "relaxed_in": "r²SCAN", "starting_structure": "a guess, made by putting other elements into another crystal's structure, and relaxing or resizing it with learned potentials"}, "values": {"filled_shells": {"Lu 5d": {"electrons_per_atom": 1.1, "centre_eV": -3.36, "lower_mark_eV": -7.1, "upper_mark_eV": -0.8}, "Lu 4f": {"electrons_per_atom": 14.0, "centre_eV": -1.87, "lower_mark_eV": -2.2, "upper_mark_eV": -1.5}, "H 1s": {"electrons_per_atom": 0.3, "centre_eV": -4.79, "lower_mark_eV": -5.8, "upper_mark_eV": -3.1}, "C 2p": {"electrons_per_atom": 1.4, "centre_eV": -6.1, "lower_mark_eV": -6.9, "upper_mark_eV": -4.8}, "O 2p": {"electrons_per_atom": 4.8, "centre_eV": -2.91, "lower_mark_eV": -6.9, "upper_mark_eV": -0.5}}, "shares_within_0.3_eV_of_the_valence_band_top_percent": {"O 2p": 92, "Lu 4f": 6, "Lu 5d": 2, "the rest": 1}, "shares_within_0.3_eV_of_the_conduction_band_bottom_percent": {"C 2p": 46, "O 2p": 28, "Lu 5d": 20, "H 1s": 1, "the rest": 6}, "shares_of_the_highest_filled_state_percent": {"O 2p": 94, "Lu 4f": 4, "Lu 5d": 1, "the rest": 1}, "shares_of_the_lowest_empty_state_percent": {"C 2p": 47, "O 2p": 30, "Lu 5d": 3, "H 1s": 3, "the rest": 16}}, "ground_state": {"method": "r²SCAN", "program": "our DFT code", "energy_above_hull_meV_per_atom": 0, "magnetic_order": "none"}, "run_times": {"this_property": ["Our DFT code, r²SCAN single point with density of states (28 atoms, 72 k-points, 672-point k-mesh for the density of states): 99 s on 16 vCPUs (Intel Xeon)."]}}